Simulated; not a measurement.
{"formula": "Sc8O3N5", "space_group": "R-3m", "property": "Bader charges", "method": {"name": "r²SCAN, with Bader's analysis of the density", "program": "our DFT code", "known_error": "In our tests on over 100 crystals, our DFT code's and VASP's mean charges of an element differed by 0.01 e in the median, and by about 0.3 e at most, in perchlorates, where our DFT code's match a calculation with all the electrons."}, "notes": ["A Bader charge is not an oxidation state: in a salt it's usually smaller, and in an alloy it also counts how the atoms share the space.", "Our own script averages the atoms' charges, and gives any maximum of the density on a bond between two like atoms of a non-metal or metalloid to those atoms.", "Electrons between the atoms, as in an electride, count as an atom's unless the density has a maximum there."], "values": {"mean_charges_e": {"Sc": 1.8, "O": -1.53, "N": -1.96}, "mean_basin_volumes_Å3": {"Sc": 8.9, "O": 12.7, "N": 13.9}}, "structure": {"cell": {"a": 6.325, "c": 15.513}, "sites": [["Sc", "6c", 0, 0, 0.2536], ["Sc", "18h", 0.1644, 0.8356, 0.5856], ["O", "9d", 0.5, 0, 0.5], ["N", "3a", 0, 0, 0], ["N", "3b", 0, 0, 0.5], ["N", "9e", 0.5, 0, 0]], "relaxed_in": "r²SCAN", "starting_structure": "a guess, made by putting other elements into another crystal's structure, and relaxing or resizing it with learned potentials"}, "ground_state": {"method": "r²SCAN", "program": "our DFT code", "energy_above_hull_meV_per_atom": 0, "magnetic_order": "none"}, "run_times": {"this_property": ["Our DFT code, r²SCAN single point with Bader charges (16 atoms, 8×8×8 k-mesh): 14 s on 16 vCPUs (AMD EPYC)."]}}